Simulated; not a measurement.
{"series": "Adsorption of SiH3Cl on α-Al₂O₃(0001)", "what_changes": "how the surface is ended", "about": "These values are gathered from the members' own records, and the series may have further members that aren't given here. A pair of members is compared in the methods that have both. The methods disagree on it if two put it in opposite orders, each by more than any stated margin, and it's otherwise too close to tell if one is within that margin. Signs are counted likewise. A percentage is null where the mean size is within the margin. Agreement between methods doesn't show that they're right.", "quantities": [{"quantity": "adsorption energy, in eV", "methods_and_checks": ["Plane-wave PAW DFT, with one adsorbate in a periodic slab's cell. A learned potential proposed the poses, r²SCAN+rVV10 relaxed the best, and the other functionals took its lowest structure, which they relaxed again on metals and left as it was elsewhere, so another form may be lower in them. Each value is for the lowest structure found in which the adsorbate stays whole, counted from the clean slab and the free adsorbate, and is negative for binding. A member that reacted in every start, or in effect in its lowest structure, is missing. Reactions weren't searched for and no barrier was calculated, so a member with no remark on a lower product may be only metastable too. Members can also differ in their cell, as each one's coverage shows, and unlike surfaces in their slab's thickness and in how fully they're ended."], "members": [{"member": "bare α-Al₂O₃(0001)", "note": "0.7 per nm²; Si bonded to the surface's O at 1.69 Å, with 1 Si–Cl bond much stretched, with 1 Al–O bond of the slab opened; the search also met a lower product of a reaction, at -2.02 eV in r²SCAN+rVV10; its class is unchecked against measurements; its own record has a doubt", "r²SCAN+rVV10": -1.66, "rev-vdW-DF2": -1.49, "RPBE-D3": -1.46, "HSE06-D3": -1.75, "ωB97M-V": -1.59}, {"member": "fluorinated α-Al₂O₃(0001), with 15.3 bridging F per nm²", "note": "0.7 per nm²; no bond to the surface; its class is unchecked against measurements", "r²SCAN+rVV10": -0.23, "rev-vdW-DF2": -0.21, "RPBE-D3": -0.25, "HSE06-D3": -0.31, "ωB97M-V": -0.25}, {"member": "hydroxylated α-Al₂O₃(0001), with 15.3 bridging OH per nm²", "note": "0.7 per nm²; no bond to the surface; its class is unchecked against measurements", "r²SCAN+rVV10": -0.45, "rev-vdW-DF2": -0.4, "RPBE-D3": -0.47, "HSE06-D3": -0.54, "ωB97M-V": -0.49}], "agreement": {"margin": 0.05, "all methods": {"on_each_member's_sign": {"agree": 3, "disagree": 0}, "on_each_pair's_order": {"agree": 3, "disagree": 0}}, "rev-vdW-DF2 against r²SCAN+rVV10": {"on_each_member's_sign": {"agree": 3, "disagree": 0}, "on_each_pair's_order": {"agree": 3, "disagree": 0}, "mean_difference": 0.08, "mean_absolute_difference_as_percent_of_the_mean_size": 10.3, "mean_absolute_difference_in_changes_between_members_as_percent_of_their_mean_size": 10.5}, "RPBE-D3 against r²SCAN+rVV10": {"on_each_member's_sign": {"agree": 3, "disagree": 0}, "on_each_pair's_order": {"agree": 3, "disagree": 0}, "mean_difference": 0.0533, "mean_absolute_difference_as_percent_of_the_mean_size": 10.3, "mean_absolute_difference_in_changes_between_members_as_percent_of_their_mean_size": 15.4}, "HSE06-D3 against r²SCAN+rVV10": {"on_each_member's_sign": {"agree": 3, "disagree": 0}, "on_each_pair's_order": {"agree": 3, "disagree": 0}, "mean_difference": -0.0867, "mean_absolute_difference_as_percent_of_the_mean_size": 11.1, "mean_absolute_difference_in_changes_between_members_as_percent_of_their_mean_size": 0.7}, "ωB97M-V against r²SCAN+rVV10": {"on_each_member's_sign": {"agree": 3, "disagree": 0}, "on_each_pair's_order": {"agree": 3, "disagree": 0}, "mean_difference": 0.00333, "mean_absolute_difference_as_percent_of_the_mean_size": 5.6, "mean_absolute_difference_in_changes_between_members_as_percent_of_their_mean_size": 7.7}}}]}